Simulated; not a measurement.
{"series": "Adsorption of compounds of C on GaN(0001), with OH on three in four of the top Ga atoms and H₂O on the rest", "what_changes": "the ligands", "about": "These values are gathered from the members' own records, and the series may have further members that aren't given here. A pair of members is compared in the methods that have both. The methods disagree on it if two put it in opposite orders, each by more than any stated margin, and it's otherwise too close to tell if one is within that margin. Signs are counted likewise. A percentage is null where the mean size is within the margin. Agreement between methods doesn't show that they're right.", "quantities": [{"quantity": "adsorption energy, in eV", "methods_and_checks": ["Plane-wave PAW DFT, with one adsorbate in a periodic slab's cell. A learned potential proposed the poses, r²SCAN+rVV10 relaxed the best, and the other functionals took its lowest structure, which they relaxed again on metals and left as it was elsewhere, so another form may be lower in them. Each value is for the lowest structure found in which the adsorbate stays whole, counted from the clean slab and the free adsorbate, and is negative for binding. A member that reacted in every start, or in effect in its lowest structure, is missing. Reactions weren't searched for and no barrier was calculated, so a member with no remark on a lower product may be only metastable too. Members can also differ in their cell, as each one's coverage shows, and unlike surfaces in their slab's thickness and in how fully they're ended."], "members": [{"member": "CH4", "note": "1.0 per nm²; no bond to the surface; counted from a metastable form of the clean slab; its class is unchecked against measurements", "r²SCAN+rVV10": -0.15, "rev-vdW-DF2": -0.13, "RPBE-D3": -0.15, "HSE06-D3": -0.16, "ωB97M-V": -0.15}, {"member": "CHF3", "note": "1.0 per nm²; no bond to the surface; counted from a metastable form of the clean slab; its class is unchecked against measurements", "r²SCAN+rVV10": -0.33, "rev-vdW-DF2": -0.24, "RPBE-D3": -0.24, "HSE06-D3": -0.28, "ωB97M-V": -0.32}, {"member": "CF4", "note": "1.0 per nm²; no bond to the surface; counted from a metastable form of the clean slab; its class is unchecked against measurements", "r²SCAN+rVV10": -0.23, "rev-vdW-DF2": -0.15, "RPBE-D3": -0.12, "HSE06-D3": -0.14, "ωB97M-V": -0.21}], "agreement": {"margin": 0.05, "all methods": {"on_each_member's_sign": {"agree": 3, "disagree": 0}, "on_each_pair's_order": {"agree": 2, "disagree": 0, "too_close_to_tell": 1}}, "rev-vdW-DF2 against r²SCAN+rVV10": {"on_each_member's_sign": {"agree": 3, "disagree": 0}, "on_each_pair's_order": {"agree": 2, "disagree": 0, "too_close_to_tell": 1}, "mean_difference": 0.0633, "mean_absolute_difference_as_percent_of_the_mean_size": 26.8, "mean_absolute_difference_in_changes_between_members_as_percent_of_their_mean_size": 38.9}, "RPBE-D3 against r²SCAN+rVV10": {"on_each_member's_sign": {"agree": 3, "disagree": 0}, "on_each_pair's_order": {"agree": 2, "disagree": 0, "too_close_to_tell": 1}, "mean_difference": 0.0667, "mean_absolute_difference_as_percent_of_the_mean_size": 28.2, "mean_absolute_difference_in_changes_between_members_as_percent_of_their_mean_size": 61.1}, "HSE06-D3 against r²SCAN+rVV10": {"on_each_member's_sign": {"agree": 3, "disagree": 0}, "on_each_pair's_order": {"agree": 2, "disagree": 0, "too_close_to_tell": 1}, "mean_difference": 0.0433, "mean_absolute_difference_as_percent_of_the_mean_size": 21.1, "mean_absolute_difference_in_changes_between_members_as_percent_of_their_mean_size": 55.6}, "ωB97M-V against r²SCAN+rVV10": {"on_each_member's_sign": {"agree": 3, "disagree": 0}, "on_each_pair's_order": {"agree": 3, "disagree": 0}, "mean_difference": 0.01, "mean_absolute_difference_as_percent_of_the_mean_size": 4.2, "mean_absolute_difference_in_changes_between_members_as_percent_of_their_mean_size": 11.1}}}]}